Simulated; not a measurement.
{"material": "I4₁/a SrZnF₄(112) on I-42d SiO₂(110)", "family": "junctions of semiconductors and insulators", "design": {"substrate": "SiO2 I-42d", "film": "SrZnF4", "fit": 1}, "method": "One abrupt interface between two stoichiometric slabs in vacuum, at 0 K, with the film strained to the substrate. Indices are on the axes of each space group's standard setting. Each crystal was relaxed beforehand in r²SCAN+rVV10 in VASP. The learned potential PET-MAD ranked its faces and endings, and with D3 chose the arrangement, and but for magnetic metals and some other magnets set the film's thinning and inner displacements and each slab's far face, which DFT holds as they are. r²SCAN+rVV10 in our DFT code (PAW, 480 eV, dipole correction) relaxed up to 6 Å on each side of the interface, and the same atoms of each slab alone, for up to three pairs of endings. The values are those of the pair with the highest work of separation less the cost of its two cuts, which is the potential's less what the bare slabs gain in DFT. That pair's bare substrate is then looked up in a table, made once beforehand, of the slabs that this library's calculations relaxed for the same cut of that face. The lowest in the same cell and on the same k-mesh is taken, unless one on another mesh, or in a smaller cell that tiles this one, is clearly lower. Any with more paired anions is passed over. The table's slab is run as it stands, in this cell and on this k-mesh, and here it's 0.98 J/m² lower than the search's own. So the work of separation, the substrate's bare levels and the dipole are that slab's. The bare film is the search's own, and may not be its lowest. The field that carries the joined cell's band edges to the interface is still fitted with the search's own slab. Band edges are those of the unstrained bulk crystals in HSE06, plus any spin–orbit shift, lined up by the atoms' potentials in each slab's middle, and followed to the interface along any field there. The spin–orbit shifts of SrZnF₄ are from r²SCAN in VASP.", "check_against_measurements": {"summary": "The valence offsets were compared with published measurements on 103 pairs, whatever face was measured, and the conduction offsets on 40, many of them derived from measured gaps. They were 0.91 and 0.93 eV off (root mean square). Half of the valence offsets were within 0.38 eV, but 19 missed by over 1 eV, and the worst by 3.9 eV. Sorted afterwards, those with a face that is said to be made neutral by a partly filled plane, or with a warning of a field, did no better than predicting no change, and those with a gap of over 6 eV were about 1.2 eV off. The work and the dipole are unchecked. About a fifth of the library was added after this comparison: most of its magnets, ordered alloys and semimetals, every crystal of over 24 atoms, and those with Pr, Nd or a noble gas.", "properties": {"valence offset": {"bar": "missed, with a mean error in a change of 0.92 eV, against a bar of 0.35 and 1.76 for predicting no change", "least_change_taken_as_resolved": "0.95 eV"}, "conduction offset": {"bar": "missed, with a mean error in a change of 0.70 eV, against a bar of 0.35 and 1.42 for predicting no change", "least_change_taken_as_resolved": "0.95 eV"}}}, "known_limit": "Our DFT code often warns that a k-mesh, which is shifted off Γ, lacks the crystal's symmetry. For 107 bulk crystals with that warning, the HSE06 gaps were within 0.1 eV of VASP's. Its effect on the slabs is untested.", "warnings": ["Nothing tests how far the two crystals would react in time, or whether this interface could be grown. Other faces, endings or oxygen contents can give very different values."], "caution": "Some of these results are doubtful; see the notes after them.", "substrate": {"formula": "SiO2", "space_group": "I-42d", "lattice_lengths_A": [4.886, 4.886, 7.298], "face": "(110)", "cells_in_the_ending": 1, "outer_planes_before_relaxing": "O, Si at 0.5 Å, O at 1.0 Å, O at 1.7 Å", "on_the_relaxed_bare_face": "each element's outermost atom lies at a depth of 0.0 Å for O and 1.2 Å for Si", "hse06_gap_eV": 7.83, "r2scan_rvv10_gap_without_spin_orbit_coupling_eV": 6.53, "spin_orbit_coupling_included": false, "bare_ionisation_energy_eV": 9.66, "bare_electron_affinity_eV": 1.83}, "film": {"formula": "SrZnF4", "space_group": "I4_1/a", "lattice_lengths_A": [5.427, 5.427, 11.55], "face": "(112)", "cells_in_the_ending": 1, "outer_planes_before_relaxing": "F, F₂ at 0.5 Å, Sr₂Zn₂F at 1.2 Å, F at 1.6 Å", "on_the_relaxed_bare_face": "each element's outermost atom lies at a depth of 0.0 Å for F, 1.0 Å for Zn and 1.0 Å for Sr", "note": "The lattice lengths are the unstrained crystal's, and the bare levels the strained film's.", "hse06_gap_eV": 7.66, "r2scan_rvv10_gap_without_spin_orbit_coupling_eV": 5.89, "spin_orbit_coupling_included": true, "bare_ionisation_energy_eV": 9.71, "bare_electron_affinity_eV": 2.05}, "fit": "1 cell of SrZnF₄(112) on 2 of SiO₂(110), with [11-1] along [1-10], in 50.4 Å² and 138 atoms; the film is strained by −0.4% and −4.9% in the plane and +3.0% along its normal", "values": {"valence_offset_eV": 0.23, "conduction_offset_eV": 0.06, "work_of_separation_J_per_m2": 0.62, "shortest_distance_across_A": 1.62, "interface_dipole_eV": 0.28, "alignment": "between types I and II, as the two conduction edges are nearly level"}, "standard_errors": {}, "definitions": {"valence_offset_eV": "The film's valence edge less the substrate's.", "conduction_offset_eV": "The film's conduction edge less the substrate's.", "work_of_separation_J_per_m2": "The energy to part the interface into two relaxed slabs, with the film still strained.", "shortest_distance_across_A": "The shortest distance between an atom of the substrate and one of the film.", "interface_dipole_eV": "How far joining raises the film's levels against the substrate's, from where a common vacuum level puts them."}, "search": ["the learned potential PET-MAD, with D3's dispersion, relaxed 32 placings, and has a work of separation of 1.54 J/m² for this one, against its own bare slabs", "SiO₂ ends, before relaxing and in one cell of its face, in O, Si at 0.5 Å, O at 1.0 Å, O at 1.7 Å", "SrZnF₄ ends, before relaxing and in one cell of its face, in F, F₂ at 0.5 Å, Sr₂Zn₂F at 1.2 Å, F at 1.6 Å"], "other_endings": [], "bonding": "shortest distance across 1.62 Å (F–Si, the film's atom first); contacts within 1.17 times their covalent radii and 0.7 Å of both atoms' shortest: F–Si 4.0 per nm² at 1.62–1.64 Å, Zn–O 4.0 per nm² at 1.92–1.98 Å", "structure": {"cell_A": [[4.75, 5.017, 0.0], [-5.3, 5.017, 0.0], [0.0, 0.0, 51.2]], "symbols": "O Si O O Si O O Si O O Si O O Si O O Si O O Si O O Si O O Si O O Si O O Si O O Si O O Si O O Si O O Si O O Si O O Si O O Si O O Si O O Si O O Si O O Si O F F F F Sr Sr Zn Zn F F F F F F F F Sr Sr Zn Zn F F F F F F F F Sr Sr Zn Zn F F F F F F F F Sr Sr Zn Zn F F F F F F F F Sr Sr Zn Zn F F F F F F F F Sr Sr Zn Zn F F F F", "substrate_atoms": 66, "positions_from_the_learned_potential_A": [[0.73, 2.08, 6.73], [1.91, 2.48, 7.58], [2.5, 3.94, 7.86], [-2.57, 6.5, 8.55], [-2.77, 4.99, 9.07], [0.75, 4.74, 9.61], [3.26, 4.74, 10.3], [-5.29, 5.02, 10.83], [0.19, 1.53, 11.32], [0.05, 4.03, 12.07], [-0.14, 2.51, 12.56], [-1.92, 7.26, 13.05], [0.86, 2.24, 13.79], [2.38, 2.51, 14.28], [2.56, 4.03, 14.78], [-2.6, 6.54, 15.52], [-2.79, 5.02, 16.01], [0.73, 4.75, 16.5], [3.24, 4.75, 17.25], [-5.3, 5.02, 17.74], [0.19, 1.53, 18.23], [0.05, 4.03, 18.98], [-0.14, 2.51, 19.47], [-1.91, 7.21, 19.98], [0.87, 2.26, 20.71], [-2.91, 7.49, 21.22], [2.67, 3.99, 21.71], [-2.67, 6.51, 22.48], [-2.84, 4.98, 22.98], [0.69, 4.73, 23.2], [3.13, 4.83, 24.21], [4.67, 4.99, 24.73], [0.19, 1.25, 25.61], [0.45, 7.1, 6.73], [1.63, 7.49, 7.58], [-2.53, 3.94, 7.86], [2.46, 6.5, 8.55], [2.25, 4.99, 9.07], [-4.27, 4.74, 9.61], [-1.76, 4.74, 10.3], [-0.26, 5.02, 10.83], [-0.09, 6.55, 11.32], [-0.22, 9.05, 12.07], [-0.41, 7.53, 12.56], [-1.65, 2.24, 13.05], [0.59, 7.26, 13.79], [-2.65, 2.51, 14.28], [-2.46, 4.03, 14.78], [2.43, 6.54, 15.52], [2.24, 5.02, 16.01], [-4.3, 4.75, 16.5], [-1.79, 4.75, 17.25], [-0.27, 5.02, 17.74], [-0.09, 6.54, 18.23], [-0.22, 9.05, 18.98], [-0.41, 7.53, 19.47], [-1.66, 2.27, 19.95], [0.59, 7.24, 20.7], [-2.66, 2.52, 21.18], [-2.54, 4.03, 21.71], [2.47, 6.54, 22.39], [2.24, 5.02, 22.87], [-4.33, 4.7, 23.54], [-1.77, 4.68, 24.16], [-0.23, 5.06, 24.5], [0.06, 6.41, 25.2], [0.2, 0.41, 44.47], [1.5, 4.8, 44.33], [-2.42, 2.56, 44.19], [-0.9, 6.55, 43.91], [-2.77, 4.93, 43.46], [3.41, 3.73, 43.48], [-0.37, 2.11, 43.51], [1.0, 6.35, 43.37], [1.58, 2.17, 43.21], [3.39, 5.88, 42.39], [-0.75, 3.8, 42.62], [0.36, 8.48, 42.29], [0.87, 5.97, 41.44], [-2.56, 5.54, 41.13], [-2.08, 8.39, 40.98], [0.31, 2.17, 40.37], [3.1, 5.71, 40.06], [-0.63, 4.38, 40.22], [0.28, 8.05, 40.37], [-3.1, 7.03, 40.04], [-2.57, 2.93, 39.95], [-0.62, 6.67, 39.33], [-0.19, 9.58, 39.25], [1.51, 4.27, 38.88], [-3.11, 6.66, 38.15], [-1.41, 1.36, 37.77], [-0.98, 4.27, 37.7], [0.93, 8.1, 37.12], [-0.98, 6.6, 36.85], [-4.73, 5.31, 36.88], [1.54, 4.0, 36.97], [-1.95, 2.89, 36.76], [3.41, 3.81, 36.62], [0.57, 2.62, 36.04], [1.01, 5.54, 35.96], [-2.6, 5.24, 35.59], [-1.91, 2.61, 34.85], [-0.77, 7.35, 34.48], [-5.09, 5.24, 34.4], [2.12, 4.05, 33.83], [0.22, 2.56, 33.56], [1.22, 6.28, 33.59], [-2.56, 4.97, 33.68], [-1.3, 8.88, 33.46], [-0.69, 4.78, 33.32], [-3.53, 3.6, 32.74], [-3.1, 6.51, 32.67], [3.35, 6.21, 32.29], [-1.27, 8.6, 31.56], [0.52, 3.26, 31.26], [0.63, 6.25, 31.11], [-1.88, 4.99, 30.46], [0.98, 8.44, 30.22], [-2.81, 7.18, 30.38], [3.54, 5.73, 30.4], [0.0, 4.69, 30.14], [-4.61, 5.61, 30.37], [2.19, 4.55, 29.63], [-1.65, 2.43, 29.64], [-0.91, 7.63, 28.66], [-0.29, 4.83, 28.18], [-3.2, 4.18, 27.83], [1.07, 2.46, 28.28], [4.17, 5.44, 28.05], [2.43, 4.09, 27.18], [-1.27, 2.74, 27.29], [-0.34, 6.61, 27.07], [-4.05, 5.77, 27.2], [1.62, 6.36, 27.41], [-2.35, 6.68, 26.65], [-0.6, 8.8, 25.82], [0.21, 3.9, 25.58]], "relaxed_positions_A": [[0.73, 2.08, 6.73], [1.91, 2.48, 7.58], [2.5, 3.94, 7.86], [-2.57, 6.5, 8.55], [-2.77, 4.99, 9.07], [0.75, 4.74, 9.61], [3.26, 4.74, 10.3], [-5.29, 5.02, 10.83], [0.19, 1.53, 11.32], [0.05, 4.03, 12.07], [-0.14, 2.51, 12.56], [-1.92, 7.26, 13.05], [0.86, 2.24, 13.79], [2.38, 2.51, 14.28], [2.56, 4.03, 14.78], [-2.6, 6.54, 15.52], [-2.79, 5.02, 16.01], [0.73, 4.75, 16.5], [3.24, 4.75, 17.25], [-5.3, 5.02, 17.74], [0.19, 1.53, 18.23], [0.05, 4.03, 18.98], [-0.14, 2.51, 19.47], [-1.91, 7.21, 19.98], [0.87, 2.25, 20.71], [-2.91, 7.49, 21.21], [2.68, 3.99, 21.7], [-2.66, 6.5, 22.47], [-2.83, 4.98, 22.98], [0.69, 4.73, 23.19], [3.14, 4.82, 24.2], [4.67, 5.0, 24.73], [0.18, 1.27, 25.6], [0.45, 7.1, 6.73], [1.63, 7.49, 7.58], [-2.53, 3.94, 7.86], [2.46, 6.5, 8.55], [2.25, 4.99, 9.07], [-4.27, 4.74, 9.61], [-1.76, 4.74, 10.3], [-0.26, 5.02, 10.83], [-0.09, 6.55, 11.32], [-0.22, 9.05, 12.07], [-0.41, 7.53, 12.56], [-1.65, 2.24, 13.05], [0.59, 7.26, 13.79], [-2.65, 2.51, 14.28], [-2.46, 4.03, 14.78], [2.43, 6.54, 15.52], [2.24, 5.02, 16.01], [-4.3, 4.75, 16.5], [-1.79, 4.75, 17.25], [-0.27, 5.02, 17.74], [-0.09, 6.54, 18.23], [-0.22, 9.05, 18.98], [-0.41, 7.53, 19.47], [-1.66, 2.27, 19.94], [0.58, 7.23, 20.7], [-2.66, 2.52, 21.18], [-2.55, 4.03, 21.7], [2.48, 6.53, 22.38], [2.24, 5.02, 22.86], [-4.33, 4.7, 23.54], [-1.77, 4.65, 24.15], [-0.23, 5.06, 24.48], [0.03, 6.44, 25.17], [0.18, 0.44, 44.45], [1.48, 4.83, 44.31], [-2.44, 2.59, 44.17], [-0.91, 6.58, 43.89], [-2.79, 4.96, 43.44], [3.4, 3.76, 43.46], [-0.38, 2.14, 43.49], [0.98, 6.38, 43.35], [1.56, 2.2, 43.19], [3.37, 5.91, 42.37], [-0.77, 3.82, 42.6], [0.35, 8.51, 42.27], [0.85, 6.0, 41.42], [-2.58, 5.57, 41.11], [-2.1, 8.42, 40.96], [0.3, 2.2, 40.35], [3.08, 5.74, 40.04], [-0.65, 4.41, 40.2], [0.26, 8.08, 40.35], [-3.12, 7.06, 40.01], [-2.59, 2.96, 39.93], [-0.64, 6.7, 39.31], [-0.21, 9.61, 39.23], [1.49, 4.3, 38.86], [-3.12, 6.69, 38.13], [-1.43, 1.39, 37.75], [-1.0, 4.3, 37.68], [0.91, 8.13, 37.1], [-0.99, 6.63, 36.83], [-4.75, 5.34, 36.86], [1.52, 4.03, 36.95], [-1.96, 2.92, 36.74], [3.4, 3.84, 36.6], [0.56, 2.65, 36.02], [0.99, 5.57, 35.94], [-2.62, 5.27, 35.57], [-1.93, 2.64, 34.83], [-0.78, 7.38, 34.46], [-5.1, 5.27, 34.38], [2.11, 4.08, 33.81], [0.2, 2.59, 33.54], [1.2, 6.31, 33.57], [-2.58, 5.0, 33.66], [-1.32, 8.91, 33.44], [-0.71, 4.81, 33.3], [-3.55, 3.62, 32.72], [-3.12, 6.54, 32.65], [3.33, 6.24, 32.27], [-1.28, 8.63, 31.54], [0.51, 3.26, 31.23], [0.61, 6.27, 31.1], [-1.89, 5.0, 30.44], [0.97, 8.46, 30.21], [-2.81, 7.19, 30.36], [3.54, 5.75, 30.4], [-0.0, 4.71, 30.13], [-4.61, 5.62, 30.36], [2.18, 4.58, 29.62], [-1.67, 2.44, 29.62], [-0.91, 7.65, 28.64], [-0.29, 4.85, 28.16], [-3.21, 4.2, 27.82], [1.07, 2.47, 28.26], [4.17, 5.46, 28.05], [2.44, 4.1, 27.19], [-1.27, 2.77, 27.29], [-0.34, 6.62, 27.04], [-4.06, 5.79, 27.19], [1.62, 6.38, 27.34], [-2.36, 6.69, 26.64], [-0.58, 8.82, 25.82], [0.23, 3.92, 25.57]], "largest_force_eV_per_A": 0.068}, "notes_on_the_results": {"warnings": ["The slab of SrZnF₄ carries a field, by which its levels are put 0.13 eV lower at the interface than in its middle. The values are less sure for that.", "The joined cell has rearranged, moving an atom of F in SrZnF₄ by 1.4 Å, and another search could end elsewhere.", "The crystals have begun to react or mix, and the values include that. These atoms have lost at least half of their shortest bonds to their own crystal, and are bonded to the other: 1 F of SrZnF₄ (from Zn to Si).", "Alone, the slab of SiO₂ has rearranged, moving an atom of O by 2.7 Å. Its bare levels are that slab's, and the work is measured against it.", "The method joins the film to the table's slab again only where under 0.5 J/m² of work is left, so this joined cell is the search's own, and may not be the lowest. A lower one would have a higher work, and could have another line-up and dipole.", "The comparison with measurements had each search's own bare slabs and joined cell, so it doesn't test a work that is found this way."]}, "run_times": ["structure search with the learned potential PET-MAD and D3 (138 atoms): 363 s on 16 vCPUs (AMD EPYC).", "r²SCAN+rVV10 potentials and edges of a bulk crystal in our DFT code, 2 runs (6 to 12 atoms): 6 to 11 s each on 16 vCPUs (AMD EPYC, Intel Xeon).", "HSE06 band edges of a bulk crystal in our DFT code, 2 runs (6 to 12 atoms): 8 to 19 s each on 16 vCPUs (AMD EPYC).", "r²SCAN+rVV10 relaxation of a slab in our DFT code, 3 runs (66 to 138 atoms): 41 to 174 s each on 16 vCPUs (Intel Xeon).", "r²SCAN+rVV10 single point of a slab in our DFT code, 3 runs (66 to 138 atoms): 24 to 240 s each on 16 vCPUs (AMD EPYC, Intel Xeon).", "r²SCAN+rVV10 single point of the table's slab in our DFT code (66 atoms): 62 s on 16 vCPUs (Intel Xeon).", "HSE06 band edges of SiO₂, at listed points and over the zone, in our DFT code (6 atoms): 9 s on 16 vCPUs (AMD EPYC).", "HSE06 band edges of SrZnF₄, at listed points and over the zone, in our DFT code (12 atoms): 18 s on 16 vCPUs (AMD EPYC)."]}